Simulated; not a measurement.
{"what": "One Ar atom of 50 eV hits a rearranged form of amorphous SiO₂ with F, at 30° from the normal, as an ion from a plasma would", "aimed_at": "point 1 of an evenly scattered sequence, travelling at 198° from the x axis", "series": "Other records change one of the energy, the projectile, the angle, the aim and the surface.", "method": "Born–Oppenheimer dynamics on r²SCAN forces from plane-wave PAW DFT in VASP, at a cutoff of 400 eV, with the PAW files O_GW_new, Si_GW, H_GW, F_GW_new and Ar_GW, the Γ point, Gaussian smearing of 0.08 eV and no dipole correction. Our script moved the atoms by velocity Verlet, with a varying time step. The slab was relaxed in r²SCAN, to forces of 0.12 eV/Å, and starts at rest, with no thermal or zero-point motion. The Ar arrives as a neutral atom with 50 eV far from the surface, and stands for an ion that has been neutralised on its way in. The atoms at the slab's back are on weak springs, with friction and a mass of at least 16 daltons, so that they take up the shock as a deep solid would. Atoms over 6.8 Å to the side of the first contact have a weaker friction, which takes up what would have spread sideways, unless the projectile has touched them or they're off their sites. Spin-polarised states are tried as atoms come loose. They're also tried every 70 steps while a bond is broken. If a trial's state is lower, and the atom or group that gains the moment is loose, that gets the difference back as motion, having been pulled back by too high a state. Otherwise the difference is lost. Whatever comes clear of the slab is taken out of the cell, and its energy is corrected for the rest of its way by calculating it and the slab apart. The run ends 60 fs after the last atom had 1 eV or was on its way out, or at a limit of time or steps. It goes on for up to 510 fs after the hardest collision while a halogen, or a projectile heavier than He, is driven in and most of the energy is potential, since it may then rebound. If a bond has changed, an atom other than H is over 2 Å from its place, or the slab has gained or lost an atom, it's then relaxed with its back held, which is a sudden quench.", "surface": "The slab was cut from a glass that the learned potential PET-MAD-S 1.6 quenched from the melt, and that r²SCAN+rVV10 relaxed to zero stress. Its lower part is held, and the cut bonds there are capped with H or OH. That potential chose which silanols to condense, and annealed the top, and r²SCAN+rVV10 then chose among several forms. F took the place of every silanol's OH, and one Si bears two. This is one patch of 1.5 nm² of one glass, whose sites differ from each other and from other patches'. It has strained small rings, and hollows about 5 Å deep. Its highest filled level lies at its back. All that, and any count in its name, describes the surface as it was first made. A further search with nothing added, on learned potentials and then in DFT, found a rearranged form, which is the start here. Its energy against the first, in eV a cell, is -1.61 in r²SCAN+rVV10, -1.81 in RPBE and -1.60 in rev-vdW-DF2. Back bonds broken: 3 Si–O. New ones: 3 Si–O. A real surface needn't have this form. For this impact it was repeated sideways, to 2 times the area. The cell is Si₅₈O₁₀₈F₁₂H₁₂, over 290 Å², and 10.7 Å thick. Here only 38 atoms count as its back, and the rest are free.", "known_errors": "This is one trajectory, and no yield or mean. The first collision changes smoothly with the aim and the energy, but what leaves and what damage stays can change wholly with a shift of a few tenths of an Å, as a real surface's vibrations would bring. The surface is undamaged, where one under a plasma is soon disordered. The electrons stay in their ground state, so an ion's neutralisation energy and any heating of the electrons are left out. Along the part of its path that lies no more than 1 Å outside the slab, Lindhard and Scharff's formula puts the projectile's loss to them at 6.0 eV (12% of its energy), which is only a rough guide for so slow an atom, and ignores the slab's gap, which should lessen it. The usual cells' sizes and frictions were tested with the learned potential NEP89 and a ZBL repulsion, on 780 impacts of Ar at 25 to 75 eV on 13 surfaces, against cells of about 800 to 1,500 atoms, which for the amorphous ones were wider but no deeper. The projectile's fate was the same in 97%, and the energy that it kept differed by a mean 0.4% of the impact's. Where either cell lost an atom off its top, both lost as many in about 70%. The counts of broken bonds differed by 28% of their mean. This sort of impact hasn't been checked against measurements.", "depths": "Depths count down from the host's top, which is the highest atom of its own elements in the slab at rest, outside any loose molecule, and are negative above that. Bonds are judged by distance.", "first_atoms_near_the_line_of_flight_in_r²SCAN": [{"atom": "O", "depth_Å": 2.56, "off_the_line_by_Å": 1.24, "bonded_to": "2 Si", "its_shortest_bond_Å": 1.62, "Bader_charge_e": -1.6}, {"atom": "Si", "depth_Å": 4.05, "off_the_line_by_Å": 1.9, "bonded_to": "4 O", "its_shortest_bond_Å": 1.59, "Bader_charge_e": 3.23}, {"atom": "O", "depth_Å": 5.23, "off_the_line_by_Å": 1.34, "bonded_to": "2 Si", "its_shortest_bond_Å": 1.59, "Bader_charge_e": -1.62}, {"atom": "O", "depth_Å": 6.07, "off_the_line_by_Å": 0.72, "bonded_to": "2 Si", "its_shortest_bond_Å": 1.61, "Bader_charge_e": -1.62}], "outcome_in_r²SCAN": "The Ar goes right through the slab, and keeps 26.53 eV (53.1% of its energy). Nothing else leaves within 193 fs. No bond is left broken or new.", "the_trajectory_in_r²SCAN": {"fs": 193, "steps": 145, "its_closest_approaches_Å": {"F": 2.35, "H": 2.31, "O": 1.69, "Si": 2.2}, "what_came_clear": [{"what": "Ar", "through": "the back", "clear_after_fs": 118, "kinetic_energy_far_away_eV": 26.53, "degrees_from_the_normal": 24, "turned_by_degrees": 34, "cost_of_the_rest_of_its_way_when_taken_out_eV": 0.01}], "greatest_kinetic_energy_of_one_of_the_slab's_atoms_eV": {"O": {"in_the_trajectory": 6.12, "from_a_head-on_collision_of_two_free_atoms": 40.84}, "Si": {"in_the_trajectory": 0.98, "from_a_head-on_collision_of_two_free_atoms": 48.48}, "F": {"in_the_trajectory": 0.52, "from_a_head-on_collision_of_two_free_atoms": 43.68}}, "where_the_energy_is_at_the_end_eV": {"the_motion_of_all_that_left": 26.53, "the_motion_of_all_that_stayed": 10.36, "potential_energy": 8.52, "taken_up_by_friction": 4.88, "lost_by_the_total's_error": -0.3}, "some_steps": {"columns": ["fs", "the projectile's depth, Å", "its kinetic energy, eV", "its nearest atom, Å", "the slab's kinetic energy, eV", "the potential energy, eV"], "rows": [[0.8, -1.71, 50.02, "F 3.25", 0.0, -0.02], [5.0, -1.15, 49.99, "F 2.83", 0.0, 0.03], [9.2, -0.58, 49.79, "F 2.52", 0.01, 0.23], [13.4, -0.02, 49.4, "F 2.36", 0.02, 0.6], [17.6, 0.53, 48.99, "F 2.38", 0.07, 0.96], [21.9, 1.09, 48.03, "O 2.25", 0.15, 1.83], [26.2, 1.65, 44.2, "O 1.82", 0.61, 5.22], [29.8, 2.09, 39.39, "O 1.69", 2.84, 7.81], [45.0, 3.82, 38.76, "O 2.53", 5.14, 6.13], [65.4, 5.97, 26.74, "O 2.00", 9.12, 14.12], [94.7, 8.88, 26.19, "O 2.54", 10.1, 13.17], [117.7, 11.26, 26.54, "H 3.42", 10.12, 12.05], [160.0, null, null, null, 9.54, 10.96]]}}, "the_hardest_collision": {"about": "The step with the greatest force on the projectile, before anything had left. Its potential energy counts from the slab at rest and the projectile far away, and is a single point in each method on r²SCAN's structures.", "fs": 29.8, "depth_Å": 2.09, "nearest_atom": "O", "distance_Å": 1.69, "r²SCAN_force_eV_per_Å": 21.9, "the_projectile's_kinetic_energy_eV": 39.39, "potential_energy_eV": {"r²SCAN": 7.81, "r²SCAN+rVV10": 7.65, "PBEsol": 7.37, "RPBE": 8.29, "HSE06": 7.82}, "the_methods'_spread": "0.92 eV, which is 2% of the impact's energy"}, "starting_structure": {"about": "36 atoms at and beneath the first contact, relaxed in r²SCAN. All places are in Cartesian Å, with x and y from the aim, and z from the host's top. The line of flight crosses x = y = 0 at z = 2.78.", "cell": [[11.864, 12.041, 0.0], [-12.232, 12.041, 0.0], [0.0, 0.0, 24.7]], "r²SCAN_gap_on_these_k-points_eV": 6.52, "atoms": ["F 0.33 4.23 0.21", "F -3.18 -2.47 0.00", "O 2.47 2.71 0.00", "F 0.85 -3.90 -0.19", "F -4.57 3.12 -0.51", "Si 1.18 3.33 -0.76", "O -1.56 -4.11 -1.17", "O 0.21 2.14 -1.27", "Si -2.95 -3.28 -1.33", "F 0.36 -0.43 -1.39", "Si 0.03 -4.22 -1.49", "O -4.24 -4.23 -1.55", "O 3.81 1.10 -1.64", "O 1.75 4.20 -1.99", "O 0.55 -5.66 -2.00", "Si 0.29 0.87 -2.26", "O -2.91 -2.21 -2.56", "O 0.44 -3.18 -2.65", "O -1.08 0.76 -3.13", "Si 3.25 0.81 -3.13", "O 1.63 0.96 -3.16", "O -3.22 2.38 -3.39", "O 3.68 -0.69 -3.55", "O -2.25 -4.27 -3.90", "Si -4.64 2.79 -4.04", "Si -2.48 -2.68 -4.05", "Si -1.85 1.82 -4.07", "Si 0.32 -2.80 -4.21", "O -0.73 2.95 -4.32", "O -1.07 -1.99 -4.44", "Si 3.19 -1.93 -4.48", "O 1.57 -1.85 -4.59", "O 0.31 -4.16 -5.13", "O -3.53 -2.48 -5.23", "O -2.38 1.22 -5.46", "O -0.77 0.17 -7.22"]}, "run_times": ["r²SCAN relaxation in VASP, 2 runs (190 atoms): 3,731 to 4,796 s each on 32 vCPUs (AMD EPYC, Intel Xeon).", "single points of a free atom or molecule in VASP, in several spin states (r²SCAN) (1 atoms): 32 s on 16 vCPUs (AMD EPYC).", "a leg of a r²SCAN trajectory in VASP, 4 runs (191 atoms): 1,312 to 7,448 s each on 32 vCPUs (AMD EPYC).", "single points in VASP (r²SCAN, r²SCAN+rVV10, PBEsol, RPBE), 2 runs (190 to 191 atoms): 1,042 to 1,447 s each on 32 vCPUs (AMD EPYC, Intel Xeon).", "single points of a free atom or molecule in VASP, in several spin states (r²SCAN, r²SCAN+rVV10, PBEsol, RPBE) (1 atoms): 54 s on 16 vCPUs (AMD EPYC).", "r²SCAN single point in VASP, with Bader's charges by critic2 (190 atoms): 680 s on 32 vCPUs (AMD EPYC).", "single points in VASP (r²SCAN, HSE06), 2 runs (190 to 191 atoms): 2,189 to 3,062 s each on 32 vCPUs (AMD EPYC).", "single points of a free atom or molecule in VASP, in several spin states (r²SCAN, HSE06) (1 atoms): 52 s on 16 vCPUs (AMD EPYC)."]}